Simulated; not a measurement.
{"formula": "Cs4TlCl6", "space_group": "R-3", "property": "orbital make-up of the electronic states", "method": {"name": "r²SCAN+rVV10, with Löwdin's projections of the states", "program": "our DFT code", "known_error": "In our tests on 61 crystals, our DFT code and VASP agreed within 0.05 eV on a centre and 1 point on a share nine times in ten, but another choice of orbitals often changes a share by 10 to 60% of itself, and typically moves a centre by 0.1 eV, or by 0.3 for an early metal's d and 0.7 for a metal's p."}, "notes": ["Our DFT code projects the states on free atoms' orbitals, made orthogonal by Löwdin's method, and our own script averages over energy, so counts and shares are approximate.", "A shell's centre is the mean energy of the middle 80% of its filled states, over all its element's atoms, and its marks are the means around their 10% and 90% points. Its count includes its share of the bonds, so a formally empty shell has one too.", "Energies are from the valence-band top, and states are counted down to −17 eV. A shell may have gaps between its marks, so its centre is a mean and needn't be a level. Weight in a distant band can pull a mark far out, and the centre too.", "The shares of the highest filled and the lowest empty state are means over any states that are degenerate with them. Those within 0.3 eV can differ, since a flatter band nearby can outweigh that state.", "The rest of the states lies in shells that aren't named, such as most elements' outer s, or in no orbital, as between the atoms. Most metals' empty p shells aren't projected on, so their neighbours' counts and shares take in part of that weight.", "The empty d shell of Cs isn't projected on, so the other atoms' shares take in part of that weight.", "These states are calculated without spin–orbit coupling, which would split Cs 5p and Tl 6p.", "The remaining notes are on the crystal's structure and ground state.", "The gap of a halide in r²SCAN+rVV10 is typically 25 to 35% too narrow, by our tests."], "caution": "The crystal's structure or ground state is in some doubt; see the notes after the results.", "structure": {"cell": {"a": 13.031, "c": 16.56}, "sites": [["Cs", "6c", 0, 0, 0.2428], ["Cs", "18f", 0.011, 0.3847, 0.7464], ["Tl", "3a", 0, 0, 0], ["Tl", "3b", 0, 0, 0.5], ["Cl", "18f", 0.025, 0.2064, 0.8901], ["Cl", "18f", 0.0309, 0.8532, 0.4084]], "relaxed_in": "r²SCAN+rVV10", "starting_structure": "a guess, made by putting other elements into another crystal's structure, and relaxing or resizing it with learned potentials"}, "values": {"filled_shells": {"Cs 5p": {"electrons_per_atom": 6.0, "centre_eV": -7.17, "lower_mark_eV": -7.4, "upper_mark_eV": -6.9}, "Tl 6s": {"electrons_per_atom": 1.5, "centre_eV": -4.46, "lower_mark_eV": -8.2, "upper_mark_eV": -0.1}, "Tl 6p": {"electrons_per_atom": 1.1, "centre_eV": null, "lower_mark_eV": null, "upper_mark_eV": -1.8}, "Cl 3p": {"electrons_per_atom": 5.7, "centre_eV": -1.92, "lower_mark_eV": -3.4, "upper_mark_eV": -1.3}}, "shares_within_0.3_eV_of_the_valence_band_top_percent": {"Cl 3p": 68, "Tl 6s": 29, "the rest": 4}, "shares_within_0.3_eV_of_the_conduction_band_bottom_percent": {"Cl 3p": 49, "Tl 6s": 42, "the rest": 9}, "shares_of_the_highest_filled_state_percent": {"Cl 3p": 68, "Tl 6s": 30, "the rest": 2}, "shares_of_the_lowest_empty_state_percent": {"Cl 3p": 47, "Tl 6s": 41, "the rest": 13}}, "ground_state": {"method": "r²SCAN+rVV10", "program": "our DFT code", "energy_above_hull_meV_per_atom": 23, "magnetic_order": "none"}, "notes_on_the_results": {"notes": ["Part of Tl 6p lies far down, among the s bands, which pull its lower mark down to −14.9 eV, and can pull its centre too, which comes out at −6.63 eV, so neither is given as a value.", "The highest energy at which Cs 5p holds most of the states is −6.97 eV, and the next band begins 0.60 eV above that.", "The remaining notes are on the crystal's structure and ground state.", "Learned potentials relaxed some other structures of this formula and put them higher, and DFT didn't calculate them, so one may still be lower."]}, "run_times": {"this_property": ["Our DFT code, r²SCAN+rVV10 single point with density of states (22 atoms, 3×3×3 k-mesh, 6×6×6 k-mesh for the density of states): 61 s on 16 vCPUs (Intel Xeon)."]}}